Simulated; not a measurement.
{"formula": "K3LaSb2O6", "space_group": "P-3m1", "property": "band gap", "method": {"name": "HSE06, without phonons or spin–orbit coupling, but for the values that name the coupling", "program": "dft", "known_error": "In our tests on crystals other than halides to which it gave 4 to 6 eV, HSE06 missed 14 measured band gaps by 0.4 eV on average, nearly always too narrow, and 28 edges of absorption by as much, either way."}, "notes": ["The change that spin–orbit coupling makes to the gap is from HSE06 made self-consistent with it."], "structure": {"cell": {"a": 6.216, "c": 7.171}, "sites": [["K", "1a", 0, 0, 0], ["K", "2d", "1/3", "2/3", 0.3594], ["La", "1b", 0, 0, 0.5], ["Sb", "2d", "1/3", "2/3", 0.8343], ["O", "6i", 0.1773, 0.8227, 0.7005]], "relaxed_in": "r²SCAN", "starting_structure": "a guess, made by putting other elements into another crystal's structure, and relaxing or resizing it with learned potentials"}, "values": {"band_gap_eV": 4.06, "gap_type": "indirect", "valence_top_at": "Γ", "conduction_bottom_at": "K", "least_direct_gap_eV": 4.46, "least_direct_gap_at": "Γ", "band_gap_with_spin_orbit_eV": 4.05, "least_direct_gap_with_spin_orbit_eV": 4.39}, "ground_state": {"method": "r²SCAN", "program": "dft", "energy_above_hull_meV_per_atom": 0, "band_gap_eV": 3.42, "band_gap_with_spin_orbit_eV": 3.42, "magnetic_order": "none"}, "run_times": {"this_property": ["HSE06 single point with band energies (12 atoms, 3×3×3 k-mesh, bands at 5 k-points): 18 s on 16 vCPUs (AMD EPYC).", "HSE06 single point (12 atoms, 18 k-points): 8 s on 16 vCPUs (AMD EPYC).", "HSE06+SOC single point (12 atoms, 18 k-points): 32 s on 16 vCPUs (AMD EPYC).", "Together these used 15 vCPU-minutes."]}}